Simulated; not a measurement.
{"reaction": "Ni(acac)2 + (CH3)3CNH2 → Ni((CH3)3CNH)(acac) + Hacac", "what": "Protolysis in the gas: the (CH3)3CNH of (CH3)3CNH2 takes the place of acac on Ni, and that leaves with its H.", "abbreviations": {"Hacac": "acetylacetone (enol), C5H8O2", "acac": "acetylacetonate, C5H7O2"}, "about": "One reaction of two uncharged molecules in the gas. The first is a precursor for atomic layer or chemical vapour deposition, a fragment of one or the product of its earlier exchanges, and the other a co-reactant, etchant, by-product or radical that it may meet. Such reactions run where doses overlap, and are only analogues of those on a surface. The reaction was listed by rule, so the same pair may react faster in another way, and its molecules may never have been made. Each is taken as a monomer, though some, such as BH3 and many of Al's, dimerise. Formulas show which atoms are joined, and no multiple bonds.", "method": {"program": "PySCF 2.15.1, in Gaussian basis sets with density fitting. Elements beyond Kr have scalar-relativistic core potentials, and lighter ones no relativity.", "search": "The learned potential OrbMol-v2 searched each molecule's shapes, conformers and spins. It sought the path from random guesses with the bonds half made, and by drawing the free molecules together, and followed each saddle down on both sides. Isomers of one complex are taken to interconvert freely.", "structures": "The lowest few forms of each molecule and the lowest path's saddles were relaxed in ωB97X-D3(BJ), in def2-TZVP with def2-SVP on C and H. So were that path's intermediates, and the reactants' complex and the deepest one where the potential binds them by over 34 kJ/mol, in one whole spin. That functional also gave the harmonic vibrations (by finite differences), the dipoles, the Mayer bond orders and the Hirshfeld charges, whose free atoms are spherical, spin-restricted Hartree–Fock ones. A structure that is marked as repeated is ωB97X-V's instead, as are its vibrations.", "energies": "Single points on those structures in def2-TZVPD, with no counterpoise correction. ωB97M-V is the main method, and each molecule has the spin that is lowest in it. Open shells are unrestricted, and so is a singlet saddle, pair's complex or molecule with a partly filled d shell, where ωB97X-D3(BJ) finds that lower. Those states were tested for stability only in that functional, from which the others start. The d⁰ molecules of Cr, Ru and Os were tested too, unless a doubt says otherwise, but are taken as open shells only where all four functionals prefer that by 8 kJ/mol or more, since exact exchange favours it. Other singlet molecules are restricted and untested. r²SCAN has no exact exchange, and usually puts barriers too low. Spin–orbit coupling is left out, but for the levels of free O, OH and halogen atoms, which are from separate first-order PBE0 runs in our DFT code.", "thermal_terms": "Ideal gases at 1 bar, of rigid rotors with unscaled harmonic vibrations, each in one conformer. The entropy of modes under about 100 cm⁻¹ is damped by Grimme's formula. All the methods share these terms.", "rates": "Transition-state theory from the free reactants over each saddle, with Eckart's tunnelling. That is in series with their meeting, as hard spheres 5 Å across, and with the products' parting, by detailed balance with such a meeting (or for a single product, with its falling apart at kT/h). They're forward rates, in the limit of high pressure, with any complex in a steady state. An error of 10 kJ/mol changes one eightfold at 300 °C. The shared entropies' error can be tenfold too, and isn't in the spread."}, "known_errors": ["Against measurements on small molecules, ωB97M-V missed three of our five marks. Its reaction enthalpies are off by 7 kJ/mol on average (8%) in 27 cases with no transition metal, which passed, and by 20 (24%) in 14 with one, which missed. Its 16 rates of abstraction are off threefold on average, which passed. Its 12 other rates are off twentyfold, and their changes between like cases by 106%, which missed. The worst are its only two of transition metals: Ti(NMe2)4 with NH3 is ten million times too slow, for no known reason, and Fe(CO)4 with H2, which changes spin, 20,000 times too fast. Its 20 activation energies are off by 7 kJ/mol (42%), which missed. In that order CCSD(T), which lacks that Ti case, is off by 6%, 16%, elevenfold, eightfold and 21%. Four more cases have no calculated rate. Nearly all the rates are of silanes and germanes, and none is of Mo, W, Ru, Rh or Ir, nor of an exchange between centres, a silylation, an addition to an oxo or a transfer of O.", "In 47 random cases with a rate, most of them small, a separate search from other random starts gave one over ten times higher in 1 (2%), by 300,000 times, and over ten times lower in 2.", "DFT refines only the potential's lowest saddle for a stage, unless that fails. "], "molecules": {"Ni(acac)2": {"spin": "triplet", "other_spins_over_it_kJ_mol": {"singlet": {"ωB97M-V": 2.5, "PW6B95-D3(BJ)": -3.7, "PBE0-D3(BJ)": 3.9, "r²SCAN-D4": -16.6}}, "reacting_bonds": ["Ni–O 1.93 Å, order 0.53; summed over that group's 2 donor atoms, 1.03"], "charges_e": ["Ni +0.42"], "dipole_D": 0.79, "symmetry_number": 2}, "(CH3)3CNH2": {"spin": "singlet", "reacting_bonds": ["H–N 1.02 Å, order 0.99"], "dipole_D": 1.29, "symmetry_number": 1}, "Ni((CH3)3CNH)(acac)": {"spin": "triplet", "other_spins_over_it_kJ_mol": {"singlet, as one determinant that mixes spins (⟨S²⟩ is 0.57 in ωB97M-V), so the pure spin's gap can be twice this": {"ωB97M-V": 30.8, "PW6B95-D3(BJ)": 26.2, "PBE0-D3(BJ)": 30.9, "r²SCAN-D4": 22.5}}, "reacting_bonds": ["Ni–N 1.78 Å, order 1.09"], "charges_e": ["Ni +0.32"], "dipole_D": 1.19, "symmetry_number": 1}, "Hacac": {"spin": "singlet", "reacting_bonds": ["H–O 1.01 Å, order 0.86"], "dipole_D": 3.23, "symmetry_number": 1}}, "reaction_enthalpy_at_298_K_kJ_mol": {"ωB97M-V": 119.2, "PW6B95-D3(BJ)": 113.9, "PBE0-D3(BJ)": 108.9, "r²SCAN-D4": 102.3, "range": "16.9 kJ/mol, 15% of their mean size", "signs": "agree"}, "of_which_zero_point_kJ_mol": -2.2, "reaction_entropy_at_298_K_J_mol_K": 10.4, "ωB97M-V_reaction_free_energy_at_1_bar_kJ_mol": {"100 °C": 115.6, "200 °C": 115.0, "300 °C": 114.5, "400 °C": 114.1}, "paths": [{"whole_spin": "triplet", "tries": 76, "path": "The lowest found. A lower one may exist.", "stages": [{"no_barrier": "On the potential the free products can fall together into the reactants' complex with no barrier. ωB97X-D3(BJ) single points at 18 places on that approach, from -11 to -202 kJ/mol over those molecules in their lowest spins, show none over 4 kJ/mol, though one between two of them wouldn't show, and that functional and basis tend to bind more than ωB97M-V does."}]}], "rates": {"no_saddle": "The methods enter only by the reaction's free energy, so their agreement says nothing of the rate's error.", "°C": [100, 200, 300, 400], "log10_rate_constant_cm3_per_molecule_and_s": {"ωB97M-V": [-25.8, -22.2, -19.9, -18.3], "PW6B95-D3(BJ)": [-25.0, -21.6, -19.4, -17.9], "PBE0-D3(BJ)": [-24.3, -21.1, -19.0, -17.5], "r²SCAN-D4": [-23.4, -20.4, -18.4, -17.0], "range": [2.4, 1.8, 1.5, 1.3]}, "ωB97M-V_log10_chance_per_collision": [-16.2, -12.7, -10.5, -8.9], "ωB97M-V_limited_at_300_°C_by": "the products' parting, so this is only a ceiling, and the need to line up can make the real rate far lower"}, "doubts": ["Some of these results are doubtful; see the notes after them."], "notes_on_the_results": {"doubts": ["Ni(acac)2 is lower as a singlet in PW6B95-D3(BJ) (4 kJ/mol) and r²SCAN-D4 (17 kJ/mol), but every method's values are for the triplet."]}, "run_times": ["search over shapes, conformers and spins, with the learned potential OrbMol-v2, 2 runs (29 to 30 atoms): 183 to 203 s each on 16 vCPUs (AMD EPYC).", "ωB97X-D3(BJ) relaxations and vibrations, and single points in four functionals, in PySCF, 2 runs (29 to 30 atoms): 9,470 to 16,931 s each on 16 vCPUs (AMD EPYC).", "search over shapes, conformers and spins, with the learned potential OrbMol-v2, 2 runs (15 to 16 atoms): 31 to 67 s each on 4 vCPUs (AMD EPYC).", "ωB97X-D3(BJ) relaxations and vibrations, and single points in four functionals, in PySCF (16 atoms): 340 s on 4 vCPUs (AMD EPYC).", "ωB97X-D3(BJ) relaxations and vibrations, and single points in four functionals, in PySCF (15 atoms): 399 s on 8 vCPUs (AMD EPYC).", "search for a reaction's path, with the learned potential OrbMol-v2 (45 atoms): 1,931 s on 16 vCPUs (Intel Xeon).", "ωB97X-D3(BJ) single points along a path, in PySCF (45 atoms): 11,770 s on 32 vCPUs (AMD EPYC).", "ωB97X-D3(BJ) relaxation of a complex, its vibrations, and single points in four functionals, in PySCF (45 atoms): 26,094 s on 32 vCPUs (AMD EPYC).", "ωB97X-V relaxation of a complex, its vibrations, and single points in four functionals, in PySCF (45 atoms): 43,139 s on 32 vCPUs (AMD EPYC)."]}